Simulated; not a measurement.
{"formula": "Hf2TiRh5", "space_group": "Pbam", "property": "orbital make-up of the electronic states", "method": {"name": "r²SCAN, with Löwdin's projections of the states", "program": "our DFT code", "known_error": "In our tests on 61 crystals, our DFT code and VASP agreed within 0.05 eV on a centre and 1 point on a share nine times in ten, but another choice of orbitals often changes a share by 10 to 60% of itself, and typically moves a centre by 0.1 eV, or by 0.3 for an early metal's d and 0.7 for a metal's p."}, "notes": ["Our DFT code projects the states on free atoms' orbitals, made orthogonal by Löwdin's method, and our own script averages over energy, so counts and shares are approximate.", "A shell's centre is the mean energy of the middle 80% of its filled states, over all its element's atoms, and its marks are the means around their 10% and 90% points. Its count includes its share of the bonds, so a formally empty shell has one too.", "Energies are from the Fermi level, and states are counted down to −12 eV, or −17 for Hf 5d and Ti 3d. A shell may have gaps between its marks, so its centre is a mean and needn't be a level. Weight in a distant band can pull a mark far out, and the centre too.", "Densities of states are of both spins, and are converged to about 5%, except beside narrow peaks and in dips. Those at the Fermi level are averaged over about 0.1 eV, so beside a steep edge they take in its tail.", "The rest of the states lies in shells that aren't named, such as most elements' outer s, or in no orbital, as between the atoms. Most metals' empty p shells aren't projected on, so their neighbours' counts and shares take in part of that weight.", "These states are calculated without spin–orbit coupling, which would split Hf 5d."], "structure": {"cell": {"a": 5.524, "b": 10.741, "c": 4.173}, "sites": [["Hf", "4g", 0.1617, 0.3561, 0], ["Ti", "2b", 0, 0, 0.5], ["Rh", "2d", 0, 0.5, 0.5], ["Rh", "4g", 0.1788, 0.1038, 0], ["Rh", "4h", 0.0924, 0.7613, 0.5]], "relaxed_in": "r²SCAN", "starting_structure": "a guess, made by putting other elements into another crystal's structure, and relaxing or resizing it with learned potentials"}, "values": {"filled_shells": {"Hf 5d": {"electrons_per_atom": 2.9, "centre_eV": -3.14, "lower_mark_eV": -4.9, "upper_mark_eV": -0.9}, "Ti 3d": {"electrons_per_atom": 2.6, "centre_eV": -2.74, "lower_mark_eV": -4.6, "upper_mark_eV": -0.8}, "Rh 4d": {"electrons_per_atom": 8.3, "centre_eV": -2.84, "lower_mark_eV": -4.6, "upper_mark_eV": -1.0}}, "states_at_the_fermi_level_per_eV_per_atom": 0.47, "mean_states_per_eV_per_atom_in_ranges_from_the_fermi_level": {"−1.5 to 0 eV": 0.81, "−0.3 to 0 eV": 0.57, "0 to 0.3 eV": 0.35, "0 to 1.5 eV": 0.64}, "shares_at_the_fermi_level_percent": {"Rh 4d": 54, "Hf 5d": 17, "Ti 3d": 11, "the rest": 18}, "states_at_the_fermi_level_per_eV_per_atom_of_its_element": {"Hf 5d": 0.31, "Ti 3d": 0.41, "Rh 4d": 0.4}}, "ground_state": {"method": "r²SCAN", "program": "our DFT code", "energy_above_hull_meV_per_atom": 0, "magnetic_order": "none"}, "notes_on_the_results": {"notes": ["Within 1.5 eV of the Fermi level the density of states, per eV and atom and averaged over about 0.1 eV, is highest (1.24) at the lower end of that range. Within 1.5 eV of the Fermi level it is lowest (0.27) at +0.30 eV."]}, "run_times": {"this_property": ["Our DFT code, r²SCAN single point with density of states (16 atoms, 252 k-points, 1,152-point k-mesh for the density of states): 1.7 min on 16 vCPUs (Intel Xeon)."]}}